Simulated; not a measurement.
{"series": "Defects between the sites in wurtzite AlN, at the charge +1", "what_changes": "the guest", "about": "These values are gathered from the members' own records, and the series may have further members that aren't given here. A pair of members is compared in the methods that have both. The methods disagree on it if two put it in opposite orders, each by more than any stated margin, and it's otherwise too close to tell if one is within that margin. Signs are counted likewise. A percentage is null where the mean size is within the margin. Agreement between methods doesn't show that they're right.", "quantities": [{"quantity": "the relaxation volume with the Fermi level tied to the conduction band's edge, in Å³", "methods_and_checks": ["Plane-wave PAW DFT, from supercells' stresses, with each method on its own lattice. Against measurements, and as a share of their mean size, HSE06 missed the volumes of 12 dopants in Si, Ge, GaAs and diamond by 20% on average, the pressure shifts of 16 levels in Si, Ge, GaAs and InP by 19%, and the traceless dipoles of 6 defects in Si and diamond by 26%, with every clear sign right. Most of those levels' shifts are largely the band's own. No other host was checked, and so no oxide or nitride."], "members": [{"member": "an interstitial Al", "HSE06": 24.5, "DD-r²SCAN": 24.4, "r²SCAN": 24.8}, {"member": "an interstitial C", "HSE06": 20.2, "DD-r²SCAN": 20.2, "r²SCAN": 20.2}, {"member": "an interstitial H", "HSE06": 12.4, "DD-r²SCAN": 12.3, "r²SCAN": 12.3}, {"member": "an interstitial N", "HSE06": 18.6, "DD-r²SCAN": 18.5, "r²SCAN": 18.6}, {"member": "an interstitial O", "note": "The search met a lower arrangement of the same atoms, as another defect or with the host rebuilt, so this one is only metastable.", "HSE06": 17.6, "DD-r²SCAN": 17.5, "r²SCAN": 17.6}], "agreement": {"margin": 0.7, "all methods": {"on_each_member's_sign": {"agree": 5, "disagree": 0}, "on_each_pair's_order": {"agree": 10, "disagree": 0}}, "DD-r²SCAN against HSE06": {"on_each_member's_sign": {"agree": 5, "disagree": 0}, "on_each_pair's_order": {"agree": 10, "disagree": 0}, "mean_difference": -0.08, "mean_absolute_difference_as_percent_of_the_mean_size": 0.4, "mean_absolute_difference_in_changes_between_members_as_percent_of_their_mean_size": 0.7}, "r²SCAN against HSE06": {"on_each_member's_sign": {"agree": 5, "disagree": 0}, "on_each_pair's_order": {"agree": 10, "disagree": 0}, "mean_difference": 0.04, "mean_absolute_difference_as_percent_of_the_mean_size": 0.4, "mean_absolute_difference_in_changes_between_members_as_percent_of_their_mean_size": 3.0}}}]}